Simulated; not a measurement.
{"formula": "Pb3Zn3PoO6(PO4)2", "space_group": "P321", "property": "Bader charges", "method": {"name": "r²SCAN, with Bader's analysis of the density", "program": "our DFT code", "known_error": "In our tests on over 100 crystals, our DFT code's and VASP's mean charges of an element differed by 0.01 e in the median, and by about 0.3 e at most, in perchlorates, where our DFT code's match a calculation with all the electrons."}, "notes": ["Sites are numbered by element in the order of the structure's list, and are given only where an element's atoms differ by 0.05 e or more.", "A Bader charge is not an oxidation state: in a salt it's usually smaller, and in an alloy it also counts how the atoms share the space.", "Our own script averages the atoms' charges, and gives any maximum of the density on a bond between two like atoms of a non-metal or metalloid to those atoms.", "The values leave out spin–orbit coupling.", "The remaining notes are on the crystal's structure and ground state.", "Nearly all the compounds of Po from which the hull is built are copies of like elements' compounds, so a missing competing phase is likelier than usual."], "caution": "The crystal's structure or ground state is in some doubt; see the notes after the results.", "values": {"mean_charges_e": {"Pb": 1.51, "Zn": 1.38, "P": 3.85, "Po": 3.01, "O": -1.38}, "charges_of_unlike_sites_e": {"O1": -1.55, "O2": -1.18, "O3": -1.53}, "mean_basin_volumes_Å3": {"Pb": 22.6, "Zn": 10.2, "P": 2.9, "Po": 11.6, "O": 14.9}}, "structure": {"cell": {"a": 8.452, "c": 5.233}, "sites": [["Pb", "3e", 0.4128, 0, 0], ["Zn", "3f", 0.7459, 0, 0.5], ["P", "2d", "1/3", "2/3", 0.447], ["Po", "1a", 0, 0, 0], ["O", "2d", "1/3", "2/3", 0.738], ["O", "6g", 0.0935, 0.2278, 0.7779], ["O", "6g", 0.1908, 0.7117, 0.3318]], "relaxed_in": "r²SCAN", "starting_structure": "a guess, made by putting other elements into another crystal's structure, with its cell estimated from like compounds, by learned potentials and a fit to DFT's volumes"}, "ground_state": {"method": "r²SCAN", "program": "our DFT code", "energy_above_hull_meV_per_atom": 5, "magnetic_order": "none"}, "notes_on_the_results": {"notes": ["The remaining notes are on the crystal's structure and ground state.", "Spin–orbit coupling narrows the gap in r²SCAN little, if at all. In our tests on such compounds of Pb, Bi or Po, that gap was typically 20 to 30% narrower than HSE06's, which may itself be too wide."]}, "run_times": {"this_property": ["Our DFT code, r²SCAN single point with Bader charges (23 atoms, 175 k-points): 30 s on 16 vCPUs (Intel Xeon)."]}}